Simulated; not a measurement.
{"reaction": "Zr(CH3)3Cl + Al(CH3)3 → Zr(CH3)4 + Al(CH3)2Cl", "what": "Exchange of ligands in the gas: Cl on Zr changes places with CH3 on the Al of Al(CH3)3.", "about": "One reaction of two uncharged molecules in the gas. The first is a precursor for atomic layer or chemical vapour deposition, a fragment of one or the product of its earlier exchanges, and the other a co-reactant, etchant, by-product or radical that it may meet. Such reactions run where doses overlap, and are only analogues of those on a surface. The reaction was listed by rule, so the same pair may react faster in another way, and its molecules may never have been made. Each is taken as a monomer, though some, such as BH3 and many of Al's, dimerise. Formulas show which atoms are joined, and no multiple bonds.", "method": {"program": "PySCF 2.15.1, in Gaussian basis sets with density fitting. Elements beyond Kr have scalar-relativistic core potentials, and lighter ones no relativity.", "search": "The learned potential OrbMol-v2 searched each molecule's shapes, conformers and spins. It sought the path from random guesses with the bonds half made, and by drawing the free molecules together, and followed each saddle down on both sides. Isomers of one complex are taken to interconvert freely.", "structures": "The lowest few forms of each molecule and the lowest path's saddles were relaxed in ωB97X-D3(BJ), in def2-TZVP with def2-SVP on C and H. So were that path's intermediates, and the reactants' complex and the deepest one where the potential binds them by over 34 kJ/mol, in one whole spin. That functional also gave the harmonic vibrations (by finite differences), the dipoles, the Mayer bond orders and the Hirshfeld charges, whose free atoms are spherical, spin-restricted Hartree–Fock ones.", "energies": "Single points on those structures in def2-TZVPD, with no counterpoise correction. ωB97M-V is the main method, and each molecule has the spin that is lowest in it. Open shells are unrestricted, and so is a singlet saddle, pair's complex or molecule with a partly filled d shell, where ωB97X-D3(BJ) finds that lower. Those states were tested for stability only in that functional, from which the others start. The d⁰ molecules of Cr, Ru and Os were tested too, unless a doubt says otherwise, but are taken as open shells only where all four functionals prefer that by 8 kJ/mol or more, since exact exchange favours it. Other singlet molecules are restricted and untested. r²SCAN has no exact exchange, and usually puts barriers too low. Spin–orbit coupling is left out, but for the levels of free O, OH and halogen atoms, which are from separate first-order PBE0 runs in our DFT code.", "CCSD(T)": "On restricted Hartree–Fock orbitals with a frozen core, in def2-TZVPP, plus MP2's change on going to def2-QZVPP. It isn't extrapolated to a complete basis. Transition metals' outer s and p shells, and the d shells of Ga to Br and In to I, are correlated in these valence bases with no counterpoise correction, which overbinds their saddles and complexes (by up to 26 kJ/mol, or 39%, in a few tests in MP2).", "thermal_terms": "Ideal gases at 1 bar, of rigid rotors with unscaled harmonic vibrations, each in one conformer. The entropy of modes under about 100 cm⁻¹ is damped by Grimme's formula. All the methods share these terms.", "rates": "Transition-state theory from the free reactants over each saddle, with Eckart's tunnelling. That is in series with their meeting, as hard spheres 5 Å across, and with the products' parting, by detailed balance with such a meeting (or for a single product, with its falling apart at kT/h). They're forward rates, in the limit of high pressure, with any complex in a steady state. An error of 10 kJ/mol changes one eightfold at 300 °C. The shared entropies' error can be tenfold too, and isn't in the spread."}, "known_errors": ["Against measurements on small molecules, ωB97M-V missed three of our five marks. Its reaction enthalpies are off by 7 kJ/mol on average (8%) in 27 cases with no transition metal, which passed, and by 20 (24%) in 14 with one, which missed. Its 16 rates of abstraction are off threefold on average, which passed. Its 12 other rates are off twentyfold, and their changes between like cases by 106%, which missed. The worst are its only two of transition metals: Ti(NMe2)4 with NH3 is ten million times too slow, for no known reason, and Fe(CO)4 with H2, which changes spin, 20,000 times too fast. Its 20 activation energies are off by 7 kJ/mol (42%), which missed. In that order CCSD(T), which lacks that Ti case, is off by 6%, 16%, elevenfold, eightfold and 21%. Four more cases have no calculated rate. Nearly all the rates are of silanes and germanes, and none is of Mo, W, Ru, Rh or Ir, nor of an exchange between centres, a silylation, an addition to an oxo or a transfer of O.", "In 47 random cases with a rate, most of them small, a separate search from other random starts gave one over ten times higher in 1 (2%), by 300,000 times, and over ten times lower in 2.", "DFT refines only the potential's lowest saddle for a stage, unless that fails. "], "molecules": {"Zr(CH3)3Cl": {"spin": "singlet", "reacting_bonds": ["Zr–Cl 2.36 Å, order 1.01"], "charges_e": ["Zr +0.73"], "dipole_D": 1.92, "symmetry_number": 3}, "Al(CH3)3": {"spin": "singlet", "reacting_bonds": ["Al–C 1.96 Å, order 1.05"], "dipole_D": 0.01, "symmetry_number": 6}, "Zr(CH3)4": {"spin": "singlet", "reacting_bonds": ["Zr–C 2.22 Å, order 1.00"], "charges_e": ["Zr +0.77"], "dipole_D": 0.01, "symmetry_number": 12}, "Al(CH3)2Cl": {"spin": "singlet", "reacting_bonds": ["Al–Cl 2.11 Å, order 1.14"], "charges_e": ["Al +0.58"], "dipole_D": 2.18, "symmetry_number": 2}}, "reaction_enthalpy_at_298_K_kJ_mol": {"ωB97M-V": 42.8, "PW6B95-D3(BJ)": 43.0, "PBE0-D3(BJ)": 42.5, "r²SCAN-D4": 42.5, "CCSD(T)": 44.3, "range": "1.8 kJ/mol, 4% of their mean size", "signs": "agree"}, "of_which_zero_point_kJ_mol": -2.9, "reaction_entropy_at_298_K_J_mol_K": 11.2, "ωB97M-V_reaction_free_energy_at_1_bar_kJ_mol": {"100 °C": 38.5, "200 °C": 37.2, "300 °C": 35.8, "400 °C": 34.3}, "paths": [{"whole_spin": "singlet", "tries": 64, "path": "The lowest found. A lower one may exist.", "stages": [{"no_barrier": "On the potential the free products can fall together into the reactants' complex with no barrier. ωB97X-D3(BJ) single points at 23 places on that approach, from +6 to -147 kJ/mol over those molecules in their lowest spins, show none over 4 kJ/mol, though one between two of them wouldn't show, and that functional and basis tend to bind more than ωB97M-V does."}], "lowest_complexes_found": [{"what": "the reactants' complex", "enthalpy_over_the_free_reactants_at_298_K_kJ_mol": {"ωB97M-V": -74.4, "PW6B95-D3(BJ)": -80.9, "PBE0-D3(BJ)": -75.5, "r²SCAN-D4": -72.9, "range": "8.0 kJ/mol, 11% of their mean size", "signs": "agree"}, "entropy_at_298_K_J_mol_K": -209.4, "parting": ["Zr–Cl 2.37 Å, order 1.10", "Al–C 2.06 Å, order 0.72"], "forming": ["Zr–C 2.53 Å, order 0.43", "Al–Cl 4.44 Å, order 0.00"], "other_bonds_between_the_two": ["Zr–Al 2.67 Å, order 0.25", "Zr–C 2.62 Å, order 0.36", "C–Al 2.03 Å, order 0.77"], "charge_on_the_first_reactants_atoms_e": -0.08}]}], "rates": {"no_saddle": "The methods enter only by the reaction's free energy, so their agreement says nothing of the rate's error.", "°C": [100, 200, 300, 400], "log10_rate_constant_cm3_per_molecule_and_s": {"ωB97M-V": [-14.9, -13.6, -12.7, -12.1], "PW6B95-D3(BJ)": [-15.0, -13.6, -12.7, -12.1], "PBE0-D3(BJ)": [-14.9, -13.6, -12.7, -12.0], "r²SCAN-D4": [-14.9, -13.6, -12.7, -12.0], "CCSD(T)": [-15.1, -13.8, -12.8, -12.2], "range": [0.2, 0.2, 0.1, 0.2]}, "ωB97M-V_log10_chance_per_collision": [-5.4, -4.1, -3.3, -2.7], "ωB97M-V_limited_at_300_°C_by": "the products' parting, so this is only a ceiling, and the need to line up can make the real rate far lower"}, "run_times": ["search over shapes, conformers and spins, with the learned potential OrbMol-v2, 4 runs (10 to 17 atoms): 26 to 38 s each on 4 vCPUs (AMD EPYC).", "ωB97X-D3(BJ) relaxations and vibrations, and single points in four functionals, in PySCF, 2 runs (14 to 17 atoms): 486 to 714 s each on 8 vCPUs (AMD EPYC, Intel Xeon).", "ωB97X-D3(BJ) relaxations and vibrations, and single points in four functionals, in PySCF, 2 runs (10 to 13 atoms): 141 to 320 s each on 4 vCPUs (AMD EPYC).", "search for a reaction's path, with the learned potential OrbMol-v2 (27 atoms): 515 s on 16 vCPUs (Intel Xeon).", "ωB97X-D3(BJ) single points along a path, in PySCF (27 atoms): 403 s on 8 vCPUs (AMD EPYC).", "ωB97X-D3(BJ) relaxation of a complex, its vibrations, and single points in four functionals, in PySCF (27 atoms): 2,674 s on 8 vCPUs (AMD EPYC).", "CCSD(T) in a triple-zeta basis, and MP2 in that and a quadruple-zeta one, in PySCF, 2 runs (14 to 17 atoms): 1,319 to 1,610 s each on 16 vCPUs (AMD EPYC).", "CCSD(T) in a triple-zeta basis, and MP2 in that and a quadruple-zeta one, in PySCF, 2 runs (10 to 13 atoms): 167 to 398 s each on 8 vCPUs (AMD EPYC)."]}